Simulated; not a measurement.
{"formula": "NaBa3NbS6", "space_group": "R-3c", "property": "Bader charges", "method": {"name": "r²SCAN+rVV10, with Bader's analysis of the density", "program": "our DFT code", "known_error": "In our tests on over 100 crystals, our DFT code's and VASP's mean charges of an element differed by 0.01 e in the median, and by about 0.3 e at most, in perchlorates, where our DFT code's match a calculation with all the electrons."}, "notes": ["A Bader charge is not an oxidation state: in a salt it's usually smaller, and in an alloy it also counts how the atoms share the space.", "Our own script averages the atoms' charges, and gives any maximum of the density on a bond between two like atoms of a non-metal or metalloid to those atoms.", "The remaining notes are on the crystal's structure and ground state.", "The gap in r²SCAN+rVV10 is typically 20 to 30% too narrow, by our tests."], "structure": {"cell": {"a": 11.896, "c": 14.076}, "sites": [["Na", "6a", 0, 0, 0.25], ["Ba", "18e", 0.3709, 0, 0.25], ["Nb", "6b", 0, 0, 0], ["S", "36f", 0.0244, 0.1796, 0.3966]], "relaxed_in": "r²SCAN+rVV10", "starting_structure": "a guess, made by putting other elements into another crystal's structure, and relaxing or resizing it with learned potentials"}, "values": {"mean_charges_e": {"Na": 0.86, "Ba": 1.49, "Nb": 2.12, "S": -1.24}, "mean_basin_volumes_Å3": {"Na": 9.5, "Ba": 26.3, "Nb": 11.8, "S": 31.2}}, "ground_state": {"method": "r²SCAN+rVV10", "program": "our DFT code", "energy_above_hull_meV_per_atom": 0, "magnetic_order": "none"}, "run_times": {"this_property": ["Our DFT code, r²SCAN+rVV10 single point with Bader charges (22 atoms, 80 k-points): 17 s on 16 vCPUs (Intel Xeon)."]}}